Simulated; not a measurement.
{"property": "local vibrational modes of a defect", "host": "4H-SiC", "formula": "SiC", "defect": "B on a site of C paired with Cl on a site of C", "symbol": "B_C–Cl_C", "charge": "-2", "space_group_of_the_host": "P6_3mc", "series": ["Local modes of B on a site of C paired with another defect, in 4H-SiC", "Local modes of B_C–Cl_C in 4H-SiC, by charge", "Local modes of B_C–Cl_C(-2) across hosts"], "method": "Every value is calculated by DFT, and not measured, in the plane-wave PAW program VASP 6.6.1, and is in the meta-GGA r²SCAN unless it's under another method's name. The cell has 96 sites, on the lattice of r²SCAN in our DFT code, with one mean-value k-point, a cutoff of 500 eV and the PAW files B_GW, C_GW_new, Cl_GW and Si. Its charge has a uniform background, and its forces no correction for that. Each run began with a rough one in PBEsol, from neutral atoms, whose mismatch in charge can set off a BRMIX warning there. The form and spin that it starts from were the lowest at this charge in HSE06, in a search of many sites, shapes and spins in our DFT code, on an earlier build, in which this charge is stable for some Fermi levels. That leaves out states whose carrier spreads into the host's bands. Such a search misses a lower form in about 4% of cases. r²SCAN relaxed that start, and moved the light atom (B#1) by ±0.02 Å along three axes. The other force constants began as the perfect supercell's in r²SCAN, with guessed springs for new bonds. Those that a local mode needs were then calculated, by further moves along it, until at least 95% of it lay along calculated moves. That analysis is by our own code. To compare methods, the screened hybrid HSE06 and the GGAs PBEsol and RPBE were each set to relax the defect in that cell, and to move it there along the highest of those modes, up to three (only the highest of a degenerate set), allowing for a small change in their shape. All keep that one lattice. Each method's own would change its values. There is no dispersion term, spin–orbit coupling, temperature or zero-point expansion of the lattice.", "lab_check": "For modes of heavier atoms, r²SCAN passed a check against 45 measured lines in semiconductors, with none in an oxide. It found no mode for one. Its harmonic values of the rest were 2.0% off on average and 9% at worst, and its changes between defects in one host were 8% off, with the right sign in 269 of the 270 that were over 3%. HSE06 was about 2% off, and PBEsol and RPBE 3 to 4% too low. Over both H and heavier atoms, 45 isotope shifts were 4.6% off. Most of the measured lines were read in abstracts, reviews and tables, and no mode in a gap of the host's bands was among them.", "known_error": "In 95 defects in oxides, nitrides and other crystals with wide gaps, a cell of about twice this size changed local modes by 0.5% on average and 2.6% at most, but for one that relaxed otherwise. A 2×2×2 k-mesh changed those of about 120 defects by 0.2% on average and 3% at most. Harder PAW files at 950 eV changed 115 defects' modes by 0.5% on average and 7% at most. Moving every atom changed three defects' by at most 0.2%. A mode near a band's edge can count as local in one cell and not in another, and one can be missed if it's weakly localised, above all in a gap, or if it lies mostly on a displaced neighbour. Under 1,000 cm⁻¹ HSE06's values, which come from its forces, are now and then rough. ", "definitions": "A local mode here lies outside the perfect crystal's phonon bands (over 1% above their top, or in a gap and 2.5% clear of them), and has at least 30% of its kinetic energy on the light atoms and their neighbours. The defect's other atoms may have modes of their own, which are given apart, and only where they were calculated and lie over 2% above the bands. The point group is that of the atoms within about 3 Å of the defect, to 0.05 Å. Modes that it makes degenerate are given as one, at their mean, since the cell's shape and its k-points can split them, and can lower the point group too. Wavenumbers are harmonic unless they're called anharmonic, and are for each element's commonest isotope. Whether a mode shows in infrared absorption or Raman scattering isn't calculated. A light atom's force constants and own wavenumbers are with every other atom held, along its three principal axes, and aren't lines of a spectrum. Its quartiles are those of the wavenumbers among which its kinetic energy along that axis is shared once all atoms move. Inside the host's bands these are rough, since they rest mostly on the perfect crystal's force constants, and are no sharp lines. A small v is a vacancy.", "notes": ["In the search this charge was stable over less than 0.15 eV of Fermi levels in HSE06 and not stable in r²SCAN, so it may not occur in equilibrium."], "structure_in_r²SCAN": {"shape": "One Cl lies on a 4-fold site of C, with 4 Si at 2.19 to 2.60 Å. One B lies on a 4-fold site of C, with 4 Si at 1.86 to 1.92 Å. Those two atoms are 3.15 Å apart. Of the host's other atoms, these have drawn together: Si–Si from 3.08 to 2.51 Å, Si–Si from 3.08 to 2.49 Å, Si–Si from 3.08 to 2.49 Å, Si–Si from 3.08 to 2.48 Å and Si–Si from 3.08 to 2.51 Å, and 1 more pairs.", "point_group": "C1", "atoms_Å": {"B#1": "0.000 0.000 0.000", "Si#2": "-0.273 -0.156 -1.830", "Si#3": "-0.002 1.808 0.611", "Si#4": "1.565 -0.910 0.614", "Si#5": "-1.575 -0.903 0.610", "Si#6": "1.537 0.897 -5.173", "Si#7": "1.543 3.329 -1.690", "Cl#8": "1.567 0.900 -2.576"}, "largest_force_left_eV/Å": 0.004}, "electrons_in_r²SCAN": {"net_spin_μB": 0, "least_gap_within_one_spin_at_the_k_point_eV": 1.14, "energies_of_other_net_spins_above_it_unrelaxed_eV": {"2 μB": 0.98}}, "top_of_the_host's_phonon_bands_in_r²SCAN": "956 cm⁻¹, from the force constants of a perfect cell of 160 sites. Those lack the long-range field of the longest longitudinal optical waves, which may lie higher, or in a gap. Without that field a gap among the optical bands can also close, and a mode in it then isn't listed.", "local_modes": [{"r²SCAN_wavenumber_cm⁻¹": 972, "degeneracy": 1, "lies": "2% above the host's phonon bands, but so near them that the longest longitudinal optical waves, which the cell lacks, may reach it", "motion": "It mainly stretches Si#2–B#1.", "shares_of_its_kinetic_energy": {"B#1": 0.62, "Si#2": 0.12}, "moves_for_a_longest_of_1": {"B#1": "0.41 0.23 0.88", "Si#2": "-0.07 -0.04 -0.27", "Si#3": "-0.01 -0.07 -0.05", "Si#4": "-0.07 0.03 -0.05", "Si#7": "-0.01 0.02 -0.05"}, "changes_of_bonds_with_those_moves": {"B#1–Si#2": 1.23, "B#1–Si#3": -0.59, "B#1–Si#4": -0.6, "B#1–Si#5": 0.21}, "direction_of_B#1's_move": "28° from the c axis", "isotopes_in_r²SCAN": [{"change": "¹⁰B in place of ¹¹B at B#1", "wavenumber_cm⁻¹": 1004, "shift_cm⁻¹": 32.3}, {"change": "³⁰Si in place of ²⁸Si at Si#2", "wavenumber_cm⁻¹": 968, "shift_cm⁻¹": -3.9}], "by_method_cm⁻¹": {"r²SCAN": 972, "HSE06": 975, "PBEsol": 956, "RPBE": 961}, "methods'_range_as_%_of_their_mean": 2.0}], "light_atoms_in_r²SCAN": [{"atom": "B#1", "neighbours_Å": {"Si#2": 1.857, "Si#3": 1.909, "Si#4": 1.911, "Si#5": 1.916}, "principal_axes": [{"axis": "0.45 0.27 0.85", "force_constant_eV/Å²": 31.1, "own_wavenumber_cm⁻¹": 876, "quartiles_cm⁻¹": [880, 970, 970]}, {"axis": "-0.48 0.88 -0.03", "force_constant_eV/Å²": 27.0, "own_wavenumber_cm⁻¹": 817, "quartiles_cm⁻¹": [820, 890, 910]}, {"axis": "0.76 0.39 -0.52", "force_constant_eV/Å²": 23.9, "own_wavenumber_cm⁻¹": 768, "quartiles_cm⁻¹": [770, 830, 860]}]}], "bonds_by_method_Å": {"mean from B#1 to Si#2, Si#3, Si#4 and Si#5": {"r²SCAN": 1.898, "HSE06": 1.9, "PBEsol": 1.898, "RPBE": 1.897}}, "host_crystal": {"primitive_cell_Å": ["3.0779 0.0000 0.0000", "-1.5390 2.6655 0.0000", "0.0000 0.0000 10.0772"], "supercell_matrices": {"96 sites": [[4, 2, 0], [-2, 2, 0], [1, 2, 1]]}}, "run_times": ["r²SCAN relaxation, force constants and local modes, in VASP, in the small cell (96 atoms): 2,387 s on 16 vCPUs (AMD EPYC).", "HSE06 relaxation and displacements, in VASP, in the small cell (96 atoms): 581 s on 32 vCPUs (AMD EPYC).", "PBEsol relaxation and displacements, in VASP, in the small cell (96 atoms): 214 s on 16 vCPUs (AMD EPYC).", "RPBE relaxation and displacements, in VASP, in the small cell (96 atoms): 464 s on 16 vCPUs (Intel Xeon).", "r²SCAN single point at another spin, in VASP, in the small cell (96 atoms): 102 s on 16 vCPUs (Intel Xeon)."]}